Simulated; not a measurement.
{"material": "P2₁/c NdPO₄(001) on P6₃/mmc SrIn₂P₂(0001)", "family": "junctions of semiconductors and insulators", "design": {"substrate": "SrIn2P2", "film": "NdPO4", "fit": 1}, "method": "One abrupt interface between two stoichiometric slabs in vacuum, at 0 K, with the film strained to the substrate. Indices are on the axes of each space group's standard setting. Each crystal was relaxed beforehand in r²SCAN+rVV10 in VASP. The learned potential PET-MAD ranked its faces and endings, and with D3 chose the arrangement, and but for magnetic metals and some other magnets set the film's thinning and inner displacements and each slab's far face, which DFT holds as they are. r²SCAN+rVV10 in our DFT code (PAW, 480 eV, dipole correction) relaxed up to 6 Å on each side of the interface, and the same atoms of each slab alone, for up to three pairs of endings. The values are those of the pair with the highest work of separation less the cost of its two cuts, which is the potential's less what the bare slabs gain in DFT. Band edges are those of the unstrained bulk crystals in HSE06, plus any spin–orbit shift from r²SCAN in VASP, lined up by the atoms' potentials in each slab's middle, and followed to the interface along any field there.", "check_against_measurements": {"summary": "The valence offsets were compared with published measurements on 103 pairs, whatever face was measured, and the conduction offsets on 40, many of them derived from measured gaps. They were 0.91 and 0.93 eV off (root mean square). Half of the valence offsets were within 0.38 eV, but 19 missed by over 1 eV, and the worst by 3.9 eV. Sorted afterwards, those with a face that is said to be made neutral by a partly filled plane, or with a warning of a field, did no better than predicting no change, and those with a gap of over 6 eV were about 1.2 eV off. The work and the dipole are unchecked. About a fifth of the library was added after this comparison: most of its magnets, ordered alloys and semimetals, every crystal of over 24 atoms, and those with Pr, Nd or a noble gas.", "properties": {"valence offset": {"bar": "missed, with a mean error in a change of 0.92 eV, against a bar of 0.35 and 1.76 for predicting no change", "least_change_taken_as_resolved": "0.95 eV"}, "conduction offset": {"bar": "missed, with a mean error in a change of 0.70 eV, against a bar of 0.35 and 1.42 for predicting no change", "least_change_taken_as_resolved": "0.95 eV"}}}, "warnings": ["The 4f electrons of Nd are held in the core, as for a trivalent atom, by pslibrary's PAW files with an added f projector that was set by agreement with VASP.", "In real NdPO₄, 4f levels can lie inside this gap, which may then be narrower by half an eV or more, and neither code has them.", "Nothing tests how far the two crystals would react in time, or whether this interface could be grown. Other faces, endings or oxygen contents can give very different values."], "caution": "Some of these results are doubtful; see the notes after them.", "substrate": {"formula": "SrIn2P2", "space_group": "P6_3/mmc", "lattice_lengths_A": [4.108, 4.108, 17.88], "face": "(0001)", "cells_in_the_ending": 1, "outer_planes_before_relaxing": "In, P at 1.1 Å", "on_the_relaxed_bare_face": "each element's outermost atom lies at a depth of 0.0 Å for In, 1.7 Å for P and 3.7 Å for Sr", "hse06_gap_eV": 1.0, "r2scan_rvv10_gap_without_spin_orbit_coupling_eV": 0.78, "spin_orbit_coupling_included": true, "bare_ionisation_energy_eV": 4.54, "bare_electron_affinity_eV": 3.54}, "film": {"formula": "NdPO4", "space_group": "P2_1/c", "lattice_lengths_A": [6.391, 6.945, 8.117], "face": "(001)", "cells_in_the_ending": 1, "outer_planes_before_relaxing": "O, O₂ at 0.6 Å, NdP at 1.2 Å, NdO₂ at 1.5 Å", "on_the_relaxed_bare_face": "each element's outermost atom lies at a depth of 0.0 Å for O, 1.0 Å for P and 1.4 Å for Nd", "note": "The lattice lengths are the unstrained crystal's, and the bare levels the strained film's.", "hse06_gap_eV": 7.51, "r2scan_rvv10_gap_without_spin_orbit_coupling_eV": 6.37, "spin_orbit_coupling_included": true, "bare_ionisation_energy_eV": 8.9, "bare_electron_affinity_eV": 1.38}, "fit": "2 cells of NdPO₄(001) on 6 of SrIn₂P₂(0001), with [010] along [1-100], in 87.7 Å² and 234 atoms; the film is strained by +2.4% and −3.6% in the plane and +0.4% along its normal", "values": {"valence_offset_eV": -4.59, "conduction_offset_eV": 1.93, "work_of_separation_J_per_m2": 0.77, "shortest_distance_across_A": 2.23, "interface_dipole_eV": -0.23, "alignment": "straddling (type I), with the lower conduction edge in SrIn₂P₂ and the higher valence edge in SrIn₂P₂"}, "standard_errors": {}, "definitions": {"valence_offset_eV": "The film's valence edge less the substrate's.", "conduction_offset_eV": "The film's conduction edge less the substrate's.", "work_of_separation_J_per_m2": "The energy to part the interface into two relaxed slabs, with the film still strained.", "shortest_distance_across_A": "The shortest distance between an atom of the substrate and one of the film.", "interface_dipole_eV": "How far joining raises the film's levels against the substrate's, from where a common vacuum level puts them."}, "search": ["the learned potential PET-MAD, with D3's dispersion, relaxed 32 placings, and has a work of separation of 0.74 J/m² for this one", "SrIn₂P₂ ends, before relaxing and in one cell of its face, in In, P at 1.1 Å", "NdPO₄ ends, before relaxing and in one cell of its face, in O, O₂ at 0.6 Å, NdP at 1.2 Å, NdO₂ at 1.5 Å", "the potential has no spin, and was given La in place of Nd"], "other_endings": [], "bonding": "shortest distance across 2.23 Å (O–In, the film's atom first); contacts within 1.17 times their covalent radii and 0.7 Å of both atoms' shortest: O–In 3.4 per nm² at 2.23–2.42 Å, Nd–In 3.4 per nm² at 3.11–3.66 Å", "structure": {"cell_A": [[0.0, 7.115, 0.0], [-12.323, 0.0, 0.0], [0.0, 0.0, 60.48]], "symbols": "In P Sr P In In P Sr P In In P Sr P In In P Sr P In In P Sr P In In P Sr P In In P Sr P In In P Sr P In In P Sr P In In P Sr P In In P Sr P In In P Sr P In In P Sr P In In P Sr P In In P Sr P In In P Sr P In In P Sr P In In P Sr P In O O O P Nd O O Nd P O O O O O O P Nd O O Nd P O O O O O O P Nd O O Nd P O O O O O O P Nd O O Nd P O O O O O O P Nd O O Nd P O O O O O O P Nd O O Nd P O O O O O O P Nd O O Nd P O O O O O O P Nd O O Nd P O O O O O O P Nd O O Nd P O O O O O O P Nd O O Nd P O O O O O O P Nd O O Nd P O O O O O O P Nd O O Nd P O O O", "substrate_atoms": 90, "positions_from_the_learned_potential_A": [[-6.16, 1.19, 7.43], [-8.22, 2.37, 8.64], [-8.21, 0.0, 10.57], [-6.16, 1.19, 12.55], [-8.22, 2.37, 13.69], [-8.22, 2.37, 16.47], [-6.16, 1.19, 17.6], [-8.22, 0.0, 19.55], [-8.22, 2.37, 21.49], [-6.16, 1.19, 22.63], [-6.16, 1.19, 25.41], [-8.22, 2.37, 26.54], [-8.21, 0.01, 28.46], [-6.16, 1.17, 30.26], [-8.09, 2.38, 31.6], [-8.22, 4.74, 7.43], [-10.27, 5.93, 8.64], [-10.27, 3.56, 10.57], [-8.22, 4.74, 12.55], [-10.27, 5.93, 13.69], [-10.27, 5.93, 16.47], [-8.22, 4.74, 17.6], [-10.27, 3.56, 19.55], [-10.27, 5.93, 21.49], [-8.22, 4.74, 22.63], [-8.22, 4.74, 25.41], [-10.27, 5.93, 26.54], [-10.27, 3.52, 28.47], [-8.24, 4.75, 30.33], [-10.23, 5.82, 31.53], [-2.05, 1.19, 7.43], [-4.11, 2.37, 8.64], [-4.11, 0.0, 10.57], [-2.05, 1.19, 12.55], [-4.11, 2.37, 13.69], [-4.11, 2.37, 16.47], [-2.05, 1.19, 17.6], [-4.11, 0.0, 19.55], [-4.11, 2.37, 21.49], [-2.05, 1.19, 22.63], [-2.05, 1.19, 25.41], [-4.11, 2.37, 26.54], [-4.08, 7.11, 28.48], [-2.08, 1.1, 30.72], [-4.21, 2.47, 31.25], [-4.11, 4.74, 7.43], [-6.16, 5.93, 8.64], [-6.16, 3.56, 10.57], [-4.11, 4.74, 12.55], [-6.16, 5.93, 13.69], [-6.16, 5.93, 16.47], [-4.11, 4.74, 17.6], [-6.16, 3.56, 19.55], [-6.16, 5.93, 21.49], [-4.11, 4.74, 22.63], [-4.11, 4.74, 25.41], [-6.16, 5.93, 26.54], [-6.17, 3.61, 28.49], [-4.1, 4.86, 30.42], [-6.26, 5.98, 31.75], [-10.27, 1.19, 7.43], [-12.32, 2.37, 8.64], [-12.32, 0.0, 10.57], [-10.27, 1.19, 12.55], [0.0, 2.37, 13.69], [0.0, 2.37, 16.47], [-10.27, 1.19, 17.6], [0.0, 0.0, 19.55], [0.0, 2.37, 21.49], [-10.27, 1.19, 22.63], [-10.27, 1.19, 25.41], [0.0, 2.37, 26.54], [-0.03, 7.07, 28.53], [-10.25, 1.1, 30.52], [-12.28, 2.32, 31.43], [-0.0, 4.74, 7.43], [-2.05, 5.93, 8.64], [-2.05, 3.56, 10.57], [0.0, 4.74, 12.55], [-2.05, 5.93, 13.69], [-2.05, 5.93, 16.47], [0.0, 4.74, 17.6], [-2.05, 3.56, 19.55], [-2.05, 5.93, 21.49], [0.0, 4.74, 22.63], [0.0, 4.74, 25.41], [-2.05, 5.93, 26.54], [-2.06, 3.57, 28.54], [-0.0, 4.71, 30.53], [-2.12, 5.76, 32.04], [-3.96, 5.29, 53.05], [-1.88, 6.68, 52.36], [-3.75, 2.21, 52.42], [-2.84, 5.51, 52.04], [-5.88, 5.5, 51.65], [-5.67, 0.79, 51.62], [-1.88, 4.31, 51.85], [-1.7, 1.88, 51.3], [-4.7, 1.93, 51.29], [-3.6, 5.79, 50.71], [-5.61, 3.13, 50.91], [-3.86, 1.61, 50.02], [-1.4, 7.11, 49.61], [-5.78, 5.5, 49.04], [-1.4, 2.75, 48.99], [-0.46, 6.67, 48.48], [-3.52, 6.67, 48.42], [-3.25, 4.21, 48.2], [-5.66, 0.66, 48.06], [-5.38, 3.1, 47.99], [-2.29, 3.09, 47.8], [-1.34, 6.27, 47.31], [-3.12, 1.89, 47.29], [-1.37, 3.5, 46.65], [-5.22, 5.01, 46.36], [-3.47, 6.62, 45.71], [-5.25, 2.24, 45.69], [-4.3, 5.42, 45.21], [-1.22, 5.38, 45.07], [-0.88, 0.71, 44.9], [-3.38, 4.27, 44.82], [-3.04, 1.82, 44.66], [-6.13, 1.86, 44.52], [-5.18, 5.8, 44.03], [-0.8, 3.06, 44.01], [-5.21, 1.46, 43.37], [-2.9, 7.06, 43.08], [-1.15, 5.45, 42.43], [-2.93, 2.71, 42.41], [-1.98, 6.65, 41.93], [-5.07, 6.69, 41.79], [-4.72, 4.24, 41.63], [-1.06, 0.68, 41.54], [-0.72, 3.13, 41.38], [-3.8, 3.09, 41.24], [-2.86, 6.27, 40.75], [-4.64, 1.89, 40.73], [-2.89, 3.5, 40.09], [-0.58, 5.01, 39.8], [-4.99, 6.62, 39.15], [-0.61, 2.24, 39.13], [-5.84, 5.43, 38.64], [-2.74, 5.44, 38.48], [-2.44, 0.78, 38.31], [-4.87, 4.32, 38.22], [-4.59, 1.86, 38.08], [-1.48, 1.89, 37.94], [-0.55, 5.84, 37.47], [-2.31, 3.09, 37.42], [-0.53, 1.51, 36.78], [-4.31, 7.0, 36.48], [-2.48, 5.51, 35.7], [-4.37, 2.77, 35.76], [-3.4, 6.69, 35.27], [-0.32, 6.7, 35.12], [-6.17, 4.11, 34.7], [-2.46, 0.75, 34.94], [-2.18, 3.19, 34.85], [-5.23, 2.91, 34.5], [-4.28, 6.33, 34.1], [-6.12, 1.71, 34.22], [-4.18, 3.09, 33.37], [-10.12, 5.29, 53.05], [-8.04, 6.68, 52.36], [-9.92, 2.21, 52.42], [-9.01, 5.51, 52.04], [-12.04, 5.5, 51.65], [-11.83, 0.79, 51.62], [-8.04, 4.31, 51.85], [-7.86, 1.88, 51.3], [-10.86, 1.93, 51.29], [-9.76, 5.79, 50.71], [-11.77, 3.13, 50.91], [-10.03, 1.61, 50.02], [-7.56, 7.11, 49.61], [-11.94, 5.5, 49.04], [-7.56, 2.75, 48.99], [-6.63, 6.67, 48.48], [-9.69, 6.67, 48.42], [-9.41, 4.21, 48.2], [-11.82, 0.66, 48.06], [-11.54, 3.1, 47.99], [-8.45, 3.09, 47.8], [-7.5, 6.27, 47.31], [-9.28, 1.89, 47.29], [-7.53, 3.5, 46.65], [-11.38, 5.01, 46.36], [-9.63, 6.62, 45.71], [-11.41, 2.24, 45.69], [-10.47, 5.42, 45.21], [-7.39, 5.38, 45.07], [-7.04, 0.71, 44.9], [-9.55, 4.27, 44.82], [-9.21, 1.82, 44.66], [-12.29, 1.86, 44.52], [-11.34, 5.8, 44.03], [-6.96, 3.06, 44.01], [-11.37, 1.46, 43.37], [-9.06, 7.06, 43.08], [-7.32, 5.45, 42.43], [-9.09, 2.71, 42.41], [-8.15, 6.65, 41.93], [-11.23, 6.69, 41.79], [-10.89, 4.24, 41.63], [-7.22, 0.68, 41.54], [-6.89, 3.13, 41.38], [-9.97, 3.09, 41.24], [-9.02, 6.27, 40.75], [-10.8, 1.89, 40.73], [-9.05, 3.5, 40.09], [-6.74, 5.01, 39.8], [-11.16, 6.62, 39.15], [-6.77, 2.24, 39.13], [-12.0, 5.43, 38.64], [-8.91, 5.41, 38.51], [-8.62, 0.74, 38.33], [-11.05, 4.3, 38.2], [-10.74, 1.85, 38.05], [-7.66, 1.87, 37.96], [-6.75, 5.77, 37.46], [-8.54, 3.04, 37.45], [-6.73, 1.48, 36.81], [-10.45, 6.83, 36.25], [-8.71, 5.32, 35.31], [-10.64, 2.5, 35.6], [-9.58, 6.56, 35.01], [-6.43, 6.57, 35.12], [-12.31, 4.27, 34.96], [-8.6, 0.58, 34.75], [-8.32, 2.96, 34.79], [-11.39, 3.15, 34.43], [-10.53, 6.39, 33.79], [-0.06, 2.12, 33.76], [-10.36, 3.61, 33.43]], "relaxed_positions_A": [[-6.16, 1.19, 7.43], [-8.22, 2.37, 8.64], [-8.21, 0.0, 10.57], [-6.16, 1.19, 12.55], [-8.22, 2.37, 13.69], [-8.22, 2.37, 16.47], [-6.16, 1.19, 17.6], [-8.22, 0.0, 19.55], [-8.22, 2.37, 21.49], [-6.16, 1.19, 22.63], [-6.16, 1.19, 25.41], [-8.22, 2.37, 26.54], [-8.19, 0.02, 28.46], [-6.14, 1.19, 30.3], [-8.1, 2.39, 31.62], [-8.22, 4.74, 7.43], [-10.27, 5.93, 8.64], [-10.27, 3.56, 10.57], [-8.22, 4.74, 12.55], [-10.27, 5.93, 13.69], [-10.27, 5.93, 16.47], [-8.22, 4.74, 17.6], [-10.27, 3.56, 19.55], [-10.27, 5.93, 21.49], [-8.22, 4.74, 22.63], [-8.22, 4.74, 25.41], [-10.27, 5.93, 26.54], [-10.26, 3.52, 28.46], [-8.28, 4.76, 30.32], [-10.25, 5.82, 31.48], [-2.05, 1.19, 7.43], [-4.11, 2.37, 8.64], [-4.11, 0.0, 10.57], [-2.05, 1.19, 12.55], [-4.11, 2.37, 13.69], [-4.11, 2.37, 16.47], [-2.05, 1.19, 17.6], [-4.11, 0.0, 19.55], [-4.11, 2.37, 21.49], [-2.05, 1.19, 22.63], [-2.05, 1.19, 25.41], [-4.11, 2.37, 26.54], [-4.1, 7.1, 28.5], [-2.07, 1.11, 30.74], [-4.2, 2.47, 31.26], [-4.11, 4.74, 7.43], [-6.16, 5.93, 8.64], [-6.16, 3.56, 10.57], [-4.11, 4.74, 12.55], [-6.16, 5.93, 13.69], [-6.16, 5.93, 16.47], [-4.11, 4.74, 17.6], [-6.16, 3.56, 19.55], [-6.16, 5.93, 21.49], [-4.11, 4.74, 22.63], [-4.11, 4.74, 25.41], [-6.16, 5.93, 26.54], [-6.19, 3.62, 28.5], [-4.13, 4.86, 30.46], [-6.33, 5.99, 31.79], [-10.27, 1.19, 7.43], [-12.32, 2.37, 8.64], [-12.32, 0.0, 10.57], [-10.27, 1.19, 12.55], [0.0, 2.37, 13.69], [0.0, 2.37, 16.47], [-10.27, 1.19, 17.6], [0.0, 0.0, 19.55], [0.0, 2.37, 21.49], [-10.27, 1.19, 22.63], [-10.27, 1.19, 25.41], [0.0, 2.37, 26.54], [-0.03, 7.07, 28.51], [-10.25, 1.11, 30.52], [-12.26, 2.32, 31.42], [-0.0, 4.74, 7.43], [-2.05, 5.93, 8.64], [-2.05, 3.56, 10.57], [0.0, 4.74, 12.55], [-2.05, 5.93, 13.69], [-2.05, 5.93, 16.47], [0.0, 4.74, 17.6], [-2.05, 3.56, 19.55], [-2.05, 5.93, 21.49], [0.0, 4.74, 22.63], [0.0, 4.74, 25.41], [-2.05, 5.93, 26.54], [-2.08, 3.58, 28.52], [-0.01, 4.7, 30.52], [-2.11, 5.75, 32.03], [-3.89, 5.27, 52.9], [-1.81, 6.66, 52.21], [-3.68, 2.18, 52.27], [-2.77, 5.49, 51.89], [-5.81, 5.48, 51.49], [-5.6, 0.77, 51.47], [-1.81, 4.29, 51.7], [-1.63, 1.86, 51.15], [-4.63, 1.91, 51.14], [-3.53, 5.76, 50.55], [-5.54, 3.11, 50.76], [-3.79, 1.59, 49.87], [-1.33, 7.09, 49.46], [-5.71, 5.48, 48.89], [-1.33, 2.73, 48.84], [-0.39, 6.65, 48.33], [-3.45, 6.65, 48.27], [-3.18, 4.19, 48.05], [-5.59, 0.64, 47.91], [-5.31, 3.08, 47.84], [-2.22, 3.07, 47.65], [-1.27, 6.25, 47.16], [-3.05, 1.87, 47.14], [-1.3, 3.48, 46.5], [-5.15, 4.99, 46.21], [-3.4, 6.6, 45.56], [-5.18, 2.22, 45.54], [-4.23, 5.4, 45.05], [-1.15, 5.36, 44.92], [-0.81, 0.69, 44.75], [-3.31, 4.25, 44.67], [-2.97, 1.8, 44.51], [-6.06, 1.84, 44.37], [-5.11, 5.78, 43.88], [-0.73, 3.04, 43.86], [-5.14, 1.43, 43.22], [-2.83, 7.04, 42.92], [-1.08, 5.43, 42.28], [-2.86, 2.69, 42.26], [-1.91, 6.63, 41.77], [-4.99, 6.66, 41.64], [-4.65, 4.22, 41.47], [-0.99, 0.66, 41.39], [-0.65, 3.11, 41.23], [-3.73, 3.07, 41.09], [-2.79, 6.25, 40.6], [-4.57, 1.87, 40.58], [-2.82, 3.48, 39.94], [-0.51, 4.99, 39.65], [-4.92, 6.6, 39.0], [-0.54, 2.22, 38.98], [-5.75, 5.39, 38.49], [-2.66, 5.4, 38.37], [-2.42, 0.74, 38.2], [-4.76, 4.29, 38.11], [-4.56, 1.81, 37.93], [-1.43, 1.84, 37.81], [-0.51, 5.78, 37.34], [-2.26, 3.04, 37.29], [-0.47, 1.42, 36.68], [-4.33, 7.02, 36.37], [-2.5, 5.5, 35.65], [-4.36, 2.76, 35.75], [-3.4, 6.69, 35.18], [-0.31, 6.65, 35.08], [-6.19, 4.12, 34.71], [-2.42, 0.73, 34.89], [-2.19, 3.16, 34.8], [-5.24, 2.93, 34.49], [-4.28, 6.35, 34.01], [-6.12, 1.73, 34.18], [-4.16, 3.13, 33.39], [-10.05, 5.27, 52.9], [-7.97, 6.66, 52.21], [-9.84, 2.18, 52.27], [-8.93, 5.49, 51.89], [-11.97, 5.48, 51.49], [-11.76, 0.77, 51.47], [-7.97, 4.29, 51.7], [-7.79, 1.86, 51.15], [-10.79, 1.91, 51.14], [-9.69, 5.76, 50.55], [-11.7, 3.11, 50.76], [-9.96, 1.59, 49.87], [-7.49, 7.09, 49.46], [-11.87, 5.48, 48.89], [-7.49, 2.73, 48.84], [-6.55, 6.65, 48.33], [-9.62, 6.65, 48.27], [-9.34, 4.19, 48.05], [-11.75, 0.64, 47.91], [-11.47, 3.08, 47.84], [-8.38, 3.07, 47.65], [-7.43, 6.25, 47.16], [-9.21, 1.87, 47.14], [-7.46, 3.48, 46.5], [-11.31, 4.99, 46.21], [-9.56, 6.6, 45.56], [-11.34, 2.22, 45.54], [-10.4, 5.4, 45.05], [-7.31, 5.36, 44.92], [-6.97, 0.69, 44.75], [-9.48, 4.25, 44.67], [-9.14, 1.8, 44.51], [-12.22, 1.84, 44.37], [-11.27, 5.78, 43.88], [-6.89, 3.04, 43.86], [-11.3, 1.43, 43.22], [-8.99, 7.04, 42.92], [-7.24, 5.43, 42.28], [-9.02, 2.69, 42.26], [-8.08, 6.63, 41.77], [-11.16, 6.66, 41.64], [-10.82, 4.22, 41.47], [-7.15, 0.66, 41.39], [-6.82, 3.11, 41.23], [-9.89, 3.07, 41.09], [-8.95, 6.25, 40.6], [-10.73, 1.87, 40.58], [-8.98, 3.48, 39.94], [-6.67, 4.99, 39.65], [-11.08, 6.6, 39.0], [-6.7, 2.22, 38.98], [-11.91, 5.4, 38.49], [-8.82, 5.37, 38.39], [-8.6, 0.7, 38.23], [-10.94, 4.28, 38.08], [-10.7, 1.81, 37.88], [-7.61, 1.81, 37.83], [-6.7, 5.7, 37.32], [-8.49, 2.99, 37.32], [-6.66, 1.37, 36.72], [-10.47, 6.86, 36.22], [-8.7, 5.35, 35.29], [-10.59, 2.56, 35.6], [-9.57, 6.59, 34.98], [-6.42, 6.58, 35.04], [-12.34, 4.26, 34.95], [-8.58, 0.61, 34.75], [-8.33, 2.99, 34.66], [-11.4, 3.15, 34.44], [-10.54, 6.42, 33.79], [-0.07, 2.09, 33.83], [-10.39, 3.6, 33.4]], "largest_force_eV_per_A": 0.039}, "notes_on_the_results": {"warnings": ["Alone, the slab of SrIn₂P₂ has states deep in its gap, as a face that isn't fully reconstructed does. Its bare levels, the dipole and the work may therefore be far from a real surface's, and so may the line-up where the crystals hardly bond.", "The joined cell has next to no gap in r²SCAN, so the offsets depend on how the states there are filled."]}, "run_times": ["structure search with the learned potential PET-MAD and D3 (234 atoms): 496 s on 16 vCPUs (Intel Xeon).", "r²SCAN+rVV10 potentials and edges of a bulk crystal in our DFT code, 2 runs (10 to 24 atoms): 7 to 10 s each on 16 vCPUs (AMD EPYC, Intel Xeon).", "HSE06 band edges of a bulk crystal in our DFT code (10 atoms): 7 s on 16 vCPUs (AMD EPYC).", "HSE06 band edges of a bulk crystal in our DFT code (24 atoms): 28 s on 60 vCPUs (AMD EPYC).", "r²SCAN+rVV10 relaxation of a slab in our DFT code, 3 runs (90 to 234 atoms): 87 to 1,146 s each on 16 vCPUs (Intel Xeon).", "r²SCAN+rVV10 single point of a slab in our DFT code, 3 runs (90 to 234 atoms): 115 to 598 s each on 16 vCPUs (Intel Xeon)."]}